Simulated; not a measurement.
{"material": "Fm-3m K₂PdCl₆(111) on Cm InGa₃N₄(010) [wurtzite (11-20)]", "family": "junctions of semiconductors and insulators", "design": {"substrate": "InGa3N4", "film": "K2PdCl6", "fit": 1}, "method": "One abrupt interface between two stoichiometric slabs in vacuum, at 0 K, with the film strained to the substrate. Indices are on the axes of each space group's standard setting. Each crystal was relaxed beforehand in r²SCAN+rVV10 in VASP. The learned potential PET-MAD ranked its faces and endings, and with D3 chose the arrangement, and but for magnetic metals and some other magnets set the film's thinning and inner displacements and each slab's far face, which DFT holds as they are. r²SCAN+rVV10 in our DFT code (PAW, 480 eV, dipole correction) relaxed up to 6 Å on each side of the interface, and the same atoms of each slab alone, for up to three pairs of endings. The values are those of the pair with the highest work of separation less the cost of its two cuts, which is the potential's less what the bare slabs gain in DFT. Band edges are those of the unstrained bulk crystals in HSE06, plus any spin–orbit shift from r²SCAN in VASP, lined up by the atoms' potentials in each slab's middle, and followed to the interface along any field there.", "check_against_measurements": {"summary": "The valence offsets were compared with published measurements on 103 pairs, whatever face was measured, and the conduction offsets on 40, many of them derived from measured gaps. They were 0.91 and 0.93 eV off (root mean square). Half of the valence offsets were within 0.38 eV, but 19 missed by over 1 eV, and the worst by 3.9 eV. Sorted afterwards, those with a face that is said to be made neutral by a partly filled plane, or with a warning of a field, did no better than predicting no change, and those with a gap of over 6 eV were about 1.2 eV off. The work and the dipole are unchecked. About a fifth of the library was added after this comparison: most of its magnets, ordered alloys and semimetals, every crystal of over 24 atoms, and those with Pr, Nd or a noble gas.", "properties": {"valence offset": {"bar": "missed, with a mean error in a change of 0.92 eV, against a bar of 0.35 and 1.76 for predicting no change", "least_change_taken_as_resolved": "0.95 eV"}, "conduction offset": {"bar": "missed, with a mean error in a change of 0.70 eV, against a bar of 0.35 and 1.42 for predicting no change", "least_change_taken_as_resolved": "0.95 eV"}}}, "known_limit": "Our DFT code often warns that a k-mesh, which is shifted off Γ, lacks the crystal's symmetry. For 107 bulk crystals with that warning, the HSE06 gaps were within 0.1 eV of VASP's. Its effect on the slabs is untested.", "warnings": ["InGa₃N₄ is a small ordered cell, which stands for a crystal whose mixed atoms are usually disordered. Its gap and band edges may differ from a random one's by a few tenths of an eV.", "Nothing tests how far the two crystals would react in time, or whether this interface could be grown. Other faces, endings or oxygen contents can give very different values."], "caution": "Some of these results are doubtful; see the notes after them.", "substrate": {"formula": "InGa3N4", "space_group": "Cm", "lattice_lengths_A": [12.058, 3.263, 5.677], "face": "(010)", "cells_in_the_ending": 1, "outer_planes_before_relaxing": "InGa₃N₄, InGa₃N₄ at 1.6 Å", "on_the_relaxed_bare_face": "each element's outermost atom lies at a depth of 0.0 Å for N, 0.1 Å for In and 0.4 Å for Ga", "hse06_gap_eV": 2.19, "r2scan_rvv10_gap_without_spin_orbit_coupling_eV": 1.36, "spin_orbit_coupling_included": true, "bare_ionisation_energy_eV": 6.17, "bare_electron_affinity_eV": 3.99}, "film": {"formula": "K2PdCl6", "space_group": "Fm-3m", "lattice_lengths_A": [9.62, 9.62, 9.62], "face": "(111)", "cells_in_the_ending": 1, "outer_planes_before_relaxing": "KCl₃, Pd at 1.4 Å, KCl₃ at 2.7 Å", "on_the_relaxed_bare_face": "each element's outermost atom lies at a depth of 0.0 Å for Cl, 0.3 Å for K and 1.4 Å for Pd", "note": "The lattice lengths are the unstrained crystal's, and the bare levels the strained film's.", "hse06_gap_eV": 2.14, "r2scan_rvv10_gap_without_spin_orbit_coupling_eV": 1.23, "spin_orbit_coupling_included": true, "bare_ionisation_energy_eV": 7.72, "bare_electron_affinity_eV": 5.59}, "fit": "3 cells of K₂PdCl₆(111) on 2 of InGa₃N₄(010), with [11-2] along [001], in 121.1 Å² and 332 atoms; the film is strained by +4.5% and −3.6% in the plane and +0.0% along its normal", "values": {"valence_offset_eV": -1.03, "conduction_offset_eV": -1.08, "work_of_separation_J_per_m2": 0.57, "shortest_distance_across_A": 1.78, "interface_dipole_eV": 0.52, "alignment": "staggered (type II), with the lower conduction edge in K₂PdCl₆ and the higher valence edge in InGa₃N₄"}, "standard_errors": {}, "definitions": {"valence_offset_eV": "The film's valence edge less the substrate's.", "conduction_offset_eV": "The film's conduction edge less the substrate's.", "work_of_separation_J_per_m2": "The energy to part the interface into two relaxed slabs, with the film still strained.", "shortest_distance_across_A": "The shortest distance between an atom of the substrate and one of the film.", "interface_dipole_eV": "How far joining raises the film's levels against the substrate's, from where a common vacuum level puts them."}, "search": ["the learned potential PET-MAD, with D3's dispersion, relaxed 32 placings, and has a work of separation of 0.61 J/m² for this one", "InGa₃N₄ ends, before relaxing and in one cell of its face, in InGa₃N₄, InGa₃N₄ at 1.6 Å", "K₂PdCl₆ ends, before relaxing and in one cell of its face, in KCl₃, Pd at 1.4 Å, KCl₃ at 2.7 Å", "InGa₃N₄'s indices are on its ordered cell's axes, and its (010) is the (11-20) face of its parent wurtzite"], "other_endings": [], "bonding": "shortest distance across 1.78 Å (Cl–N, the film's atom first); contacts within 1.17 times their covalent radii and 0.7 Å of both atoms' shortest: Cl–N 0.8 per nm² at 1.78 Å, Cl–Ga 3.3 per nm² at 2.40–2.60 Å, Cl–In 2.5 per nm² at 2.44–2.79 Å, K–N 2.5 per nm² at 2.82–3.00 Å, K–Ga 1.7 per nm² at 3.38–3.45 Å", "structure": {"cell_A": [[-11.353, 0.0, 0.0], [5.625, -10.665, 0.0], [0.0, 0.0, 57.6]], "symbols": "In Ga Ga Ga N N N N In Ga Ga Ga N N N N In Ga Ga Ga N N N N In Ga Ga Ga N N N N In Ga Ga Ga N N N N In Ga Ga Ga N N N N In Ga Ga Ga N N N N In Ga Ga Ga N N N N In Ga Ga Ga N N N N In Ga Ga Ga N N N N In Ga Ga Ga N N N N In Ga Ga Ga N N N N In Ga Ga Ga N N N N In Ga Ga Ga N N N N In Ga Ga Ga N N N N In Ga Ga Ga N N N N In Ga Ga Ga N N N N In Ga Ga Ga N N N N In Ga Ga Ga N N N N In Ga Ga Ga N N N N In Ga Ga Ga N N N N In Ga Ga Ga N N N N In Ga Ga Ga N N N N In Ga Ga Ga N N N N In Ga Ga Ga N N N N In Ga Ga Ga N N N N In Ga Ga Ga N N N N In Ga Ga Ga N N N N K Cl Cl Cl Pd Cl Cl Cl K K Cl Cl Cl Pd Cl Cl Cl K K Cl Cl Cl Pd Cl Cl Cl K K Cl Cl Cl Pd Cl Cl Cl K K Cl Cl Cl Pd Cl Cl Cl K K Cl Cl Cl Pd Cl Cl Cl K K Cl Cl Cl Pd Cl Cl Cl K K Cl Cl Cl Pd Cl Cl Cl K K Cl Cl Cl Pd Cl Cl Cl K K Cl Cl Cl Pd Cl Cl Cl K K Cl Cl Cl Pd Cl Cl Cl K K Cl Cl Cl Pd Cl Cl Cl K", "substrate_atoms": 224, "positions_from_the_learned_potential_A": [[2.71, -5.4, 7.31], [1.13, -8.11, 7.61], [-3.09, -0.08, 7.58], [1.11, -2.79, 7.66], [2.84, -7.44, 7.37], [0.94, -9.89, 7.16], [-8.61, -1.92, 7.5], [0.82, -4.57, 7.32], [-0.1, -10.65, 8.83], [-7.58, -2.63, 8.97], [-5.71, -5.3, 8.9], [3.77, -8.01, 8.95], [-0.04, -2.1, 9.03], [-7.48, -4.56, 8.86], [-5.71, -7.32, 8.96], [3.6, -9.96, 8.98], [-8.52, -5.32, 10.56], [0.92, -7.96, 10.63], [2.74, -10.65, 10.62], [0.93, -2.71, 10.64], [2.82, -7.45, 10.61], [0.97, -9.9, 10.54], [-8.55, -2.0, 10.62], [0.81, -4.67, 10.58], [-0.05, -10.66, 12.22], [-7.59, -2.62, 12.22], [-5.73, -5.31, 12.22], [3.73, -8.04, 12.22], [-0.01, -2.12, 12.22], [-7.49, -4.55, 12.22], [-5.74, -7.32, 12.22], [3.62, -10.0, 12.22], [-8.54, -5.33, 13.85], [0.9, -7.96, 13.85], [2.76, -10.64, 13.85], [0.92, -2.71, 13.85], [2.8, -7.46, 13.85], [1.0, -9.88, 13.85], [-8.55, -1.99, 13.85], [0.81, -4.66, 13.85], [-0.05, -10.66, 15.49], [-7.59, -2.62, 15.49], [-5.73, -5.31, 15.49], [3.73, -8.04, 15.49], [-0.01, -2.12, 15.49], [-7.49, -4.55, 15.49], [-5.74, -7.32, 15.49], [3.62, -10.0, 15.49], [-8.54, -5.33, 17.12], [0.9, -7.96, 17.12], [2.76, -10.64, 17.12], [0.92, -2.71, 17.12], [2.8, -7.46, 17.12], [1.0, -9.88, 17.12], [-8.55, -1.99, 17.12], [0.81, -4.66, 17.12], [-0.05, -10.66, 18.75], [-7.59, -2.62, 18.75], [-5.73, -5.31, 18.75], [3.73, -8.04, 18.75], [-0.01, -2.12, 18.75], [-7.49, -4.55, 18.75], [-5.74, -7.32, 18.75], [3.62, -10.0, 18.75], [-8.54, -5.33, 20.38], [0.9, -7.96, 20.38], [2.76, -10.64, 20.38], [0.92, -2.71, 20.38], [2.8, -7.46, 20.38], [1.0, -9.88, 20.38], [-8.55, -1.99, 20.38], [0.81, -4.66, 20.38], [-0.05, -10.66, 22.01], [-7.59, -2.62, 22.01], [-5.73, -5.31, 22.01], [3.73, -8.04, 22.01], [-0.01, -2.12, 22.01], [-7.49, -4.55, 22.01], [-5.74, -7.32, 22.01], [3.62, -10.0, 22.01], [-8.54, -5.33, 23.64], [0.9, -7.96, 23.64], [2.76, -10.64, 23.64], [0.92, -2.71, 23.64], [2.8, -7.46, 23.64], [1.0, -9.88, 23.64], [-8.55, -1.99, 23.64], [0.81, -4.66, 23.64], [-0.03, -10.63, 25.37], [-7.57, -2.62, 25.26], [-5.74, -5.32, 25.28], [3.75, -8.03, 25.2], [-0.0, -2.1, 25.21], [-7.51, -4.56, 25.3], [-5.73, -7.32, 25.22], [3.65, -9.98, 25.24], [2.79, -5.29, 27.02], [0.88, -7.93, 26.91], [2.77, -10.64, 26.88], [0.98, -2.63, 26.86], [2.75, -7.41, 26.79], [1.03, -9.87, 27.05], [-8.52, -1.96, 26.87], [0.8, -4.59, 26.9], [-5.65, -0.01, 28.78], [-7.47, -2.74, 28.4], [-5.87, -5.33, 28.38], [3.97, -8.11, 28.05], [0.01, -1.94, 28.31], [-7.55, -4.59, 28.68], [-5.82, -7.19, 28.26], [3.88, -9.94, 28.28], [-2.96, -5.4, 7.31], [-4.55, -8.11, 7.61], [-8.77, -0.08, 7.58], [-4.57, -2.79, 7.66], [-2.83, -7.44, 7.37], [-4.73, -9.89, 7.16], [-2.93, -1.92, 7.5], [-4.86, -4.57, 7.32], [5.58, -10.65, 8.83], [-1.9, -2.63, 8.97], [-0.03, -5.3, 8.9], [-1.91, -8.01, 8.95], [-5.72, -2.1, 9.03], [-1.8, -4.56, 8.86], [-0.03, -7.32, 8.96], [-2.08, -9.96, 8.98], [-2.85, -5.32, 10.56], [-4.76, -7.96, 10.63], [-2.94, -10.65, 10.62], [-4.75, -2.71, 10.64], [-2.86, -7.45, 10.61], [-4.71, -9.9, 10.54], [-2.88, -2.0, 10.62], [-4.87, -4.67, 10.58], [-5.73, -10.66, 12.22], [-1.91, -2.62, 12.22], [-0.05, -5.31, 12.22], [-1.95, -8.04, 12.22], [-5.68, -2.12, 12.22], [-1.81, -4.55, 12.22], [-0.07, -7.32, 12.22], [-2.06, -10.0, 12.22], [-2.86, -5.33, 13.85], [-4.78, -7.96, 13.85], [-2.92, -10.64, 13.85], [-4.76, -2.71, 13.85], [-2.87, -7.46, 13.85], [-4.68, -9.88, 13.85], [-2.88, -1.99, 13.85], [-4.87, -4.66, 13.85], [-5.73, -10.66, 15.49], [-1.91, -2.62, 15.49], [-0.05, -5.31, 15.49], [-1.95, -8.04, 15.49], [-5.68, -2.12, 15.49], [-1.81, -4.55, 15.49], [-0.07, -7.32, 15.49], [-2.06, -10.0, 15.49], [-2.86, -5.33, 17.12], [-4.78, -7.96, 17.12], [-2.92, -10.64, 17.12], [-4.76, -2.71, 17.12], [-2.87, -7.46, 17.12], [-4.68, -9.88, 17.12], [-2.88, -1.99, 17.12], [-4.87, -4.66, 17.12], [-5.73, -10.66, 18.75], [-1.91, -2.62, 18.75], [-0.05, -5.31, 18.75], [-1.95, -8.04, 18.75], [-5.68, -2.12, 18.75], [-1.81, -4.55, 18.75], [-0.07, -7.32, 18.75], [-2.06, -10.0, 18.75], [-2.86, -5.33, 20.38], [-4.78, -7.96, 20.38], [-2.92, -10.64, 20.38], [-4.76, -2.71, 20.38], [-2.87, -7.46, 20.38], [-4.68, -9.88, 20.38], [-2.88, -1.99, 20.38], [-4.87, -4.66, 20.38], [-5.73, -10.66, 22.01], [-1.91, -2.62, 22.01], [-0.05, -5.31, 22.01], [-1.95, -8.04, 22.01], [-5.68, -2.12, 22.01], [-1.81, -4.55, 22.01], [-0.07, -7.32, 22.01], [-2.06, -10.0, 22.01], [-2.86, -5.33, 23.64], [-4.78, -7.96, 23.64], [-2.92, -10.64, 23.64], [-4.76, -2.71, 23.64], [-2.87, -7.46, 23.64], [-4.68, -9.88, 23.64], [-2.88, -1.99, 23.64], [-4.87, -4.66, 23.64], [-5.67, -10.64, 25.39], [-1.89, -2.63, 25.21], [-0.06, -5.3, 25.29], [-1.94, -8.02, 25.26], [-5.68, -2.09, 25.22], [-1.84, -4.56, 25.31], [-0.06, -7.32, 25.23], [-2.05, -9.98, 25.27], [-2.87, -5.28, 27.06], [-4.73, -7.95, 26.9], [-2.83, -10.62, 26.99], [-4.76, -2.67, 26.87], [-2.88, -7.39, 26.87], [-4.62, -9.87, 27.05], [-2.9, -1.94, 26.81], [-4.86, -4.61, 26.88], [-5.52, -10.64, 28.87], [-1.67, -2.62, 28.13], [-0.2, -5.24, 28.46], [-1.82, -8.05, 28.37], [-5.74, -2.04, 28.33], [-1.87, -4.38, 28.65], [-0.18, -7.12, 28.28], [-1.96, -9.89, 28.53], [-0.22, -6.6, 50.17], [-3.06, -1.16, 50.35], [-3.07, -4.93, 50.35], [-0.22, -3.04, 50.44], [1.61, -10.15, 49.06], [0.66, -8.51, 47.71], [0.68, -4.68, 47.72], [-2.21, -6.6, 47.64], [-2.19, -3.04, 47.61], [1.57, -10.16, 44.84], [-1.29, -4.72, 44.78], [-1.27, -1.38, 44.78], [-4.08, -3.04, 44.81], [-2.21, -3.04, 43.45], [-3.13, -1.38, 42.12], [-3.14, -4.71, 42.12], [-0.33, -3.05, 42.09], [-0.36, -6.6, 42.07], [-2.18, -3.05, 39.29], [0.58, -8.27, 39.23], [0.6, -4.94, 39.23], [-2.21, -6.59, 39.26], [-0.33, -6.6, 37.9], [-1.25, -4.93, 36.57], [-1.27, -8.26, 36.57], [1.54, -6.6, 36.54], [1.52, -10.16, 36.51], [-0.38, -6.89, 33.86], [-3.06, -1.16, 33.56], [-3.24, -5.02, 33.68], [-0.08, -3.76, 33.73], [1.4, -2.98, 32.13], [0.43, -8.75, 30.71], [0.74, -4.87, 30.62], [-2.36, -6.96, 30.65], [-2.46, -3.53, 31.3], [-5.88, -3.04, 50.17], [-3.09, -8.27, 50.35], [-8.73, -1.38, 50.35], [-0.25, -10.15, 50.44], [-4.05, -6.6, 49.06], [-5.0, -4.95, 47.71], [-4.98, -1.13, 47.72], [-7.87, -3.05, 47.64], [-2.23, -10.16, 47.61], [-4.09, -6.6, 44.84], [-6.95, -1.16, 44.78], [-1.31, -8.49, 44.78], [-4.12, -10.15, 44.81], [-2.24, -10.15, 43.45], [-3.16, -8.49, 42.12], [-8.8, -1.15, 42.12], [-0.37, -10.16, 42.09], [-6.02, -3.05, 42.07], [-2.22, -10.16, 39.29], [-5.08, -4.72, 39.23], [-5.06, -1.38, 39.23], [-7.87, -3.04, 39.26], [-5.99, -3.04, 37.9], [-6.91, -1.38, 36.57], [-6.93, -4.71, 36.57], [-4.12, -3.05, 36.54], [-4.14, -6.6, 36.51], [-5.82, -2.87, 33.98], [-3.39, -8.29, 33.64], [-9.17, -1.35, 33.63], [-0.36, -10.11, 33.89], [1.45, -10.28, 32.21], [-5.09, -5.03, 30.68], [-5.3, -1.37, 31.17], [-8.62, -1.96, 30.32], [-2.3, -10.02, 31.5], [-5.91, -10.15, 50.17], [-8.75, -4.71, 50.35], [2.59, -8.49, 50.35], [-5.91, -6.59, 50.44], [-9.71, -3.04, 49.06], [0.69, -1.4, 47.71], [-5.02, -8.24, 47.72], [3.45, -10.16, 47.64], [3.47, -6.6, 47.61], [1.6, -3.05, 44.84], [-6.99, -8.27, 44.78], [-6.97, -4.94, 44.78], [1.57, -6.59, 44.81], [3.45, -6.6, 43.45], [2.53, -4.93, 42.12], [2.52, -8.26, 42.12], [-6.02, -6.6, 42.09], [5.3, -10.16, 42.07], [3.47, -6.6, 39.29], [-10.74, -1.16, 39.23], [-5.09, -8.49, 39.23], [3.45, -10.15, 39.26], [5.33, -10.15, 37.9], [4.41, -8.49, 36.57], [-1.23, -1.15, 36.57], [-4.15, -10.16, 36.54], [1.55, -3.05, 36.51], [5.26, -10.05, 33.89], [-8.36, -4.38, 33.01], [2.53, -8.49, 33.24], [-6.08, -6.65, 33.47], [-4.22, -6.76, 32.12], [-0.27, -1.51, 31.45], [-5.14, -9.07, 30.74], [2.9, -10.37, 30.29], [3.42, -6.49, 30.97]], "relaxed_positions_A": [[2.71, -5.4, 7.31], [1.13, -8.11, 7.61], [-3.09, -0.08, 7.58], [1.11, -2.79, 7.66], [2.84, -7.44, 7.37], [0.94, -9.89, 7.16], [-8.61, -1.92, 7.5], [0.82, -4.57, 7.32], [-0.1, -10.65, 8.83], [-7.58, -2.63, 8.97], [-5.71, -5.3, 8.9], [3.77, -8.01, 8.95], [-0.04, -2.1, 9.03], [-7.48, -4.56, 8.86], [-5.71, -7.32, 8.96], [3.6, -9.96, 8.98], [-8.52, -5.32, 10.56], [0.92, -7.96, 10.63], [2.74, -10.65, 10.62], [0.93, -2.71, 10.64], [2.82, -7.45, 10.61], [0.97, -9.9, 10.54], [-8.55, -2.0, 10.62], [0.81, -4.67, 10.58], [-0.05, -10.66, 12.22], [-7.59, -2.62, 12.22], [-5.73, -5.31, 12.22], [3.73, -8.04, 12.22], [-0.01, -2.12, 12.22], [-7.49, -4.55, 12.22], [-5.74, -7.32, 12.22], [3.62, -10.0, 12.22], [-8.54, -5.33, 13.85], [0.9, -7.96, 13.85], [2.76, -10.64, 13.85], [0.92, -2.71, 13.85], [2.8, -7.46, 13.85], [1.0, -9.88, 13.85], [-8.55, -1.99, 13.85], [0.81, -4.66, 13.85], [-0.05, -10.66, 15.49], [-7.59, -2.62, 15.49], [-5.73, -5.31, 15.49], [3.73, -8.04, 15.49], [-0.01, -2.12, 15.49], [-7.49, -4.55, 15.49], [-5.74, -7.32, 15.49], [3.62, -10.0, 15.49], [-8.54, -5.33, 17.12], [0.9, -7.96, 17.12], [2.76, -10.64, 17.12], [0.92, -2.71, 17.12], [2.8, -7.46, 17.12], [1.0, -9.88, 17.12], [-8.55, -1.99, 17.12], [0.81, -4.66, 17.12], [-0.05, -10.66, 18.75], [-7.59, -2.62, 18.75], [-5.73, -5.31, 18.75], [3.73, -8.04, 18.75], [-0.01, -2.12, 18.75], [-7.49, -4.55, 18.75], [-5.74, -7.32, 18.75], [3.62, -10.0, 18.75], [-8.54, -5.33, 20.38], [0.9, -7.96, 20.38], [2.76, -10.64, 20.38], [0.92, -2.71, 20.38], [2.8, -7.46, 20.38], [1.0, -9.88, 20.38], [-8.55, -1.99, 20.38], [0.81, -4.66, 20.38], [-0.05, -10.66, 22.01], [-7.59, -2.62, 22.01], [-5.73, -5.31, 22.01], [3.73, -8.04, 22.01], [-0.01, -2.12, 22.01], [-7.49, -4.55, 22.01], [-5.74, -7.32, 22.01], [3.62, -10.0, 22.01], [-8.54, -5.33, 23.64], [0.9, -7.96, 23.64], [2.76, -10.64, 23.64], [0.92, -2.71, 23.64], [2.8, -7.46, 23.64], [1.0, -9.88, 23.64], [-8.55, -1.99, 23.64], [0.81, -4.66, 23.64], [-0.04, -10.63, 25.35], [-7.57, -2.62, 25.25], [-5.74, -5.31, 25.27], [3.75, -8.02, 25.2], [-0.01, -2.1, 25.22], [-7.51, -4.57, 25.32], [-5.73, -7.33, 25.24], [3.66, -9.98, 25.26], [2.78, -5.29, 27.03], [0.87, -7.94, 26.9], [2.75, -10.66, 26.81], [0.98, -2.65, 26.84], [2.75, -7.43, 26.81], [1.02, -9.88, 27.06], [-8.52, -1.97, 26.87], [0.8, -4.59, 26.9], [-5.65, 0.01, 28.79], [-7.49, -2.76, 28.39], [-5.87, -5.35, 28.39], [3.96, -8.09, 28.07], [-0.01, -1.92, 28.27], [-7.55, -4.6, 28.71], [-5.82, -7.23, 28.3], [3.84, -10.0, 28.35], [-2.96, -5.4, 7.31], [-4.55, -8.11, 7.61], [-8.77, -0.08, 7.58], [-4.57, -2.79, 7.66], [-2.83, -7.44, 7.37], [-4.73, -9.89, 7.16], [-2.93, -1.92, 7.5], [-4.86, -4.57, 7.32], [5.58, -10.65, 8.83], [-1.9, -2.63, 8.97], [-0.03, -5.3, 8.9], [-1.91, -8.01, 8.95], [-5.72, -2.1, 9.03], [-1.8, -4.56, 8.86], [-0.03, -7.32, 8.96], [-2.08, -9.96, 8.98], [-2.85, -5.32, 10.56], [-4.76, -7.96, 10.63], [-2.94, -10.65, 10.62], [-4.75, -2.71, 10.64], [-2.86, -7.45, 10.61], [-4.71, -9.9, 10.54], [-2.88, -2.0, 10.62], [-4.87, -4.67, 10.58], [-5.73, -10.66, 12.22], [-1.91, -2.62, 12.22], [-0.05, -5.31, 12.22], [-1.95, -8.04, 12.22], [-5.68, -2.12, 12.22], [-1.81, -4.55, 12.22], [-0.07, -7.32, 12.22], [-2.06, -10.0, 12.22], [-2.86, -5.33, 13.85], [-4.78, -7.96, 13.85], [-2.92, -10.64, 13.85], [-4.76, -2.71, 13.85], [-2.87, -7.46, 13.85], [-4.68, -9.88, 13.85], [-2.88, -1.99, 13.85], [-4.87, -4.66, 13.85], [-5.73, -10.66, 15.49], [-1.91, -2.62, 15.49], [-0.05, -5.31, 15.49], [-1.95, -8.04, 15.49], [-5.68, -2.12, 15.49], [-1.81, -4.55, 15.49], [-0.07, -7.32, 15.49], [-2.06, -10.0, 15.49], [-2.86, -5.33, 17.12], [-4.78, -7.96, 17.12], [-2.92, -10.64, 17.12], [-4.76, -2.71, 17.12], [-2.87, -7.46, 17.12], [-4.68, -9.88, 17.12], [-2.88, -1.99, 17.12], [-4.87, -4.66, 17.12], [-5.73, -10.66, 18.75], [-1.91, -2.62, 18.75], [-0.05, -5.31, 18.75], [-1.95, -8.04, 18.75], [-5.68, -2.12, 18.75], [-1.81, -4.55, 18.75], [-0.07, -7.32, 18.75], [-2.06, -10.0, 18.75], [-2.86, -5.33, 20.38], [-4.78, -7.96, 20.38], [-2.92, -10.64, 20.38], [-4.76, -2.71, 20.38], [-2.87, -7.46, 20.38], [-4.68, -9.88, 20.38], [-2.88, -1.99, 20.38], [-4.87, -4.66, 20.38], [-5.73, -10.66, 22.01], [-1.91, -2.62, 22.01], [-0.05, -5.31, 22.01], [-1.95, -8.04, 22.01], [-5.68, -2.12, 22.01], [-1.81, -4.55, 22.01], [-0.07, -7.32, 22.01], [-2.06, -10.0, 22.01], [-2.86, -5.33, 23.64], [-4.78, -7.96, 23.64], [-2.92, -10.64, 23.64], [-4.76, -2.71, 23.64], [-2.87, -7.46, 23.64], [-4.68, -9.88, 23.64], [-2.88, -1.99, 23.64], [-4.87, -4.66, 23.64], [-5.66, -10.65, 25.37], [-1.89, -2.64, 25.2], [-0.06, -5.31, 25.28], [-1.95, -8.02, 25.26], [-5.68, -2.09, 25.22], [-1.84, -4.56, 25.32], [-0.07, -7.32, 25.24], [-2.05, -9.98, 25.28], [-2.87, -5.27, 27.07], [-4.73, -7.95, 26.89], [-2.83, -10.62, 26.98], [-4.78, -2.68, 26.86], [-2.89, -7.39, 26.87], [-4.63, -9.87, 27.05], [-2.91, -1.95, 26.8], [-4.87, -4.63, 26.9], [-5.41, -10.65, 28.88], [-1.69, -2.63, 28.13], [-0.2, -5.25, 28.44], [-1.83, -8.05, 28.36], [-5.77, -2.01, 28.31], [-1.86, -4.37, 28.67], [-0.18, -7.13, 28.28], [-1.98, -9.9, 28.54], [-0.18, -6.61, 50.17], [-3.02, -1.17, 50.36], [-3.03, -4.95, 50.35], [-0.18, -3.05, 50.44], [1.65, -10.17, 49.06], [0.7, -8.52, 47.71], [0.72, -4.7, 47.72], [-2.17, -6.62, 47.64], [-2.16, -3.06, 47.61], [1.6, -10.17, 44.84], [-1.25, -4.73, 44.78], [-1.23, -1.4, 44.78], [-4.05, -3.05, 44.81], [-2.17, -3.06, 43.45], [-3.09, -1.39, 42.12], [-3.1, -4.72, 42.12], [-0.29, -3.06, 42.09], [-0.32, -6.62, 42.07], [-2.15, -3.06, 39.29], [0.62, -8.29, 39.23], [0.64, -4.95, 39.23], [-2.17, -6.61, 39.26], [-0.29, -6.62, 37.9], [-1.21, -4.95, 36.57], [-1.23, -8.28, 36.57], [1.58, -6.62, 36.54], [1.56, -10.17, 36.51], [-0.4, -6.92, 33.85], [-3.07, -1.12, 33.66], [-3.17, -5.0, 33.79], [-0.06, -3.77, 33.73], [1.4, -2.97, 32.11], [0.54, -8.75, 30.74], [0.75, -4.86, 30.64], [-2.38, -6.97, 30.66], [-2.4, -3.66, 31.34], [-5.84, -3.06, 50.17], [-3.05, -8.28, 50.36], [-8.69, -1.39, 50.35], [-0.21, -10.16, 50.44], [-4.01, -6.61, 49.06], [-4.96, -4.97, 47.71], [-4.94, -1.14, 47.72], [-7.83, -3.06, 47.64], [-2.19, -10.17, 47.61], [-4.06, -6.62, 44.84], [-6.91, -1.18, 44.78], [-1.27, -8.51, 44.78], [-4.08, -10.16, 44.81], [-2.2, -10.17, 43.45], [-3.12, -8.5, 42.12], [-8.76, -1.17, 42.12], [-0.33, -10.17, 42.09], [-5.98, -3.06, 42.07], [-2.18, -10.17, 39.29], [-5.04, -4.73, 39.23], [-5.02, -1.4, 39.23], [-7.83, -3.05, 39.26], [-5.95, -3.06, 37.9], [-6.87, -1.39, 36.57], [-6.89, -4.72, 36.57], [-4.08, -3.06, 36.54], [-4.1, -6.62, 36.51], [-5.76, -2.87, 33.96], [-3.4, -8.27, 33.64], [-9.18, -1.33, 33.59], [-0.5, -10.15, 33.96], [1.43, -10.25, 32.32], [-5.09, -5.01, 30.7], [-5.17, -1.33, 31.16], [-8.64, -1.91, 30.31], [-2.26, -9.98, 31.51], [-5.87, -10.17, 50.17], [-8.71, -4.73, 50.36], [2.63, -8.5, 50.35], [-5.87, -6.61, 50.44], [-9.67, -3.06, 49.06], [0.73, -1.41, 47.71], [-4.98, -8.25, 47.72], [3.49, -10.17, 47.64], [3.5, -6.62, 47.61], [1.64, -3.06, 44.84], [-6.95, -8.29, 44.78], [-6.93, -4.95, 44.78], [1.61, -6.61, 44.81], [3.49, -6.62, 43.45], [2.57, -4.95, 42.12], [2.56, -8.28, 42.12], [-5.99, -6.62, 42.09], [5.34, -10.17, 42.07], [3.51, -6.62, 39.29], [-10.7, -1.18, 39.23], [-5.05, -8.51, 39.23], [3.49, -10.16, 39.26], [5.37, -10.17, 37.9], [4.45, -8.5, 36.57], [-1.19, -1.17, 36.57], [-4.11, -10.17, 36.54], [1.59, -3.06, 36.51], [5.26, -10.04, 33.89], [-8.3, -4.34, 32.96], [2.52, -8.47, 33.34], [-6.08, -6.6, 33.5], [-4.23, -6.72, 32.14], [-0.32, -1.55, 31.44], [-5.22, -9.15, 30.79], [2.96, -10.58, 29.78], [3.43, -6.5, 31.01]], "largest_force_eV_per_A": 0.061}, "notes_on_the_results": {"warnings": ["The joined cell has rearranged, moving an atom of Cl in K₂PdCl₆ by 1.6 Å, and another search could end elsewhere."]}, "run_times": ["structure search with the learned potential PET-MAD and D3 (332 atoms): 934 s on 16 vCPUs (Intel Xeon).", "r²SCAN+rVV10 potentials and edges of a bulk crystal in our DFT code, 2 runs (8 to 9 atoms): 6 to 13 s each on 16 vCPUs (AMD EPYC).", "HSE06 band edges of a bulk crystal in our DFT code, 2 runs (8 to 9 atoms): 9 to 10 s each on 16 vCPUs (AMD EPYC, Intel Xeon).", "r²SCAN+rVV10 relaxation of a slab in our DFT code, 3 runs (108 to 332 atoms): 55 to 2,562 s each on 16 vCPUs (AMD EPYC, Intel Xeon).", "r²SCAN+rVV10 single point of a slab in our DFT code, 3 runs (108 to 332 atoms): 52 to 794 s each on 16 vCPUs (AMD EPYC)."]}